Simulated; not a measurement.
{"material": "amorphous Sb₂₃Si₆Se₇₁", "family": "chalcogenide glasses", "design": {"Ge": 0, "As": 0, "Sb": 23, "Si": 6, "Ga": 0, "chalcogens": {"Se": 100}}, "nominal_atomic_percent": {"Sb": 23, "Si": 6, "Se": 71.0}, "method": "One small cell of this glass. Two learned potentials were used, both NEPs fitted to r²SCAN-D3. The second is the first, fitted further with 1,739 structures of Sb with S, Se or Te. The second quenched this cell from the melt, at the density of its own larger glasses. The first's quench, which is also among the runs, only gave the glass's own record its density. r²SCAN-D3 in the DFT code relaxed the atoms without spin, with the volume held, and HSE06 was run on the result. A gap lies between a cell's highest filled and lowest empty levels at Γ. The gap without tail states leaves about four orbitals per hundred atoms out of each band. The formation energy is from the elements' crystals, with no correction. The quench is many orders of magnitude faster than any real melt's, and the glass has no hydrogen or pores, so a deposited film may be denser or lighter. This composition may crystallise or unmix when it is really melted. The potentials' structures are approximate, which can leave the gaps a little too narrow, and the second's haven't been compared with measurements. No glass with Sb and without Ge was compared with measurements.", "check_against_measurements": "None of these values has been checked against measurements.", "atoms_in_the_cell": {"Sb": 18, "Se": 56, "Si": 5}, "shows_crystalline_order": false, "formation_energy_ev_per_atom": -0.162, "r2scan_gap_ev": null, "r2scan_gap_without_tail_states_ev": 1.646, "hse06_gap_ev": null, "hse06_gap_without_tail_states_ev": 2.142, "relaxation": {"converged": true, "largest_force_left_ev_per_angstrom": 0.057}, "structure_from_the_learned_potential": {"cubic_cell_side_angstrom": 13.465, "positions_angstrom": {"Sb": [[10.166, 7.262, 7.932], [8.94, 10.591, 7.694], [6.138, 12.448, 10.621], [4.698, 5.704, 10.494], [9.294, 1.851, 9.907], [13.297, 0.946, 8.166], [5.969, 2.689, 12.796], [7.42, 9.693, 0.504], [5.894, 2.478, 8.556], [10.949, 4.287, 12.669], [6.176, 2.126, 3.116], [3.803, 9.928, 12.406], [10.858, 12.343, 11.48], [0.626, 6.503, 12.929], [1.727, 8.287, 4.529], [4.603, 6.174, 1.268], [12.452, 4.254, 7.265], [11.428, 9.483, 4.339]], "Se": [[7.018, 3.952, 1.458], [5.154, 12.086, 13.042], [5.84, 8.279, 12.398], [10.527, 12.091, 1.574], [4.219, 6.673, 6.973], [9.363, 9.243, 12.249], [9.476, 5.918, 0.593], [12.432, 8.134, 0.719], [0.349, 10.818, 10.936], [3.872, 4.484, 12.714], [7.712, 0.626, 8.237], [5.79, 8.186, 3.683], [6.898, 9.321, 8.698], [3.545, 4.798, 3.313], [2.712, 7.474, 10.459], [10.813, 9.477, 9.104], [8.988, 4.181, 7.984], [2.176, 10.001, 6.442], [10.616, 2.137, 2.165], [1.602, 12.952, 0.383], [3.871, 10.793, 9.793], [8.781, 3.733, 5.706], [12.885, 3.11, 9.573], [12.165, 0.973, 12.364], [5.328, 4.752, 6.11], [12.236, 11.489, 5.84], [3.104, 3.925, 9.351], [1.848, 13.449, 5.043], [2.358, 7.56, 1.165], [0.464, 10.971, 13.318], [7.761, 7.139, 8.955], [4.518, 1.735, 6.401], [9.248, 8.656, 5.843], [0.327, 0.269, 2.215], [13.112, 4.396, 0.64], [7.765, 7.891, 2.367], [8.548, 0.154, 11.882], [11.091, 13.124, 8.954], [1.045, 6.923, 8.86], [5.503, 11.888, 4.316], [7.281, 0.308, 1.566], [2.43, 3.138, 2.128], [4.773, 10.162, 2.877], [7.342, 5.519, 5.109], [11.907, 1.933, 6.218], [1.371, 4.36, 6.127], [2.01, 12.262, 10.142], [7.799, 11.433, 4.463], [11.411, 6.352, 11.086], [4.048, 1.428, 1.752], [0.904, 10.32, 3.068], [12.823, 7.516, 5.286], [4.603, 1.084, 10.391], [3.372, 13.216, 6.847], [8.918, 0.062, 4.791], [7.518, 3.824, 10.992]], "Si": [[0.926, 11.355, 5.107], [2.425, 5.448, 7.808], [10.651, 7.498, 12.954], [9.306, 0.317, 2.564], [11.812, 0.48, 1.1]]}}, "structure_relaxed_by_dft": {"cubic_cell_side_angstrom": 13.465, "positions_angstrom": {"Sb": [[10.794, 7.457, 7.424], [9.96, 10.897, 7.333], [6.203, 12.683, 10.591], [4.304, 5.776, 10.537], [9.038, 2.591, 10.138], [12.971, 0.533, 7.928], [6.086, 2.587, 12.992], [7.705, 10.162, 12.479], [5.431, 2.532, 8.429], [10.454, 4.135, 0.12], [6.064, 2.012, 3.25], [3.901, 9.585, 12.148], [10.537, 12.564, 11.509], [0.61, 5.749, 13.109], [1.948, 8.058, 4.511], [4.632, 5.853, 1.364], [12.493, 4.102, 7.096], [11.751, 9.264, 3.763]], "Se": [[7.1, 3.81, 1.653], [5.21, 12.008, 12.877], [6.118, 8.283, 11.675], [10.423, 12.065, 1.526], [3.689, 6.885, 7.892], [10.084, 9.135, 11.918], [9.419, 6.364, 1.048], [12.773, 7.903, 0.238], [0.113, 11.064, 10.91], [3.926, 4.218, 12.952], [7.686, 1.259, 8.369], [5.63, 9.091, 2.141], [8.011, 9.94, 8.791], [3.775, 4.391, 3.428], [2.479, 7.481, 10.942], [11.891, 9.566, 8.383], [9.423, 4.624, 8.315], [2.134, 9.925, 6.379], [10.624, 1.921, 2.556], [1.685, 12.772, 0.331], [3.649, 10.71, 9.73], [8.275, 4.257, 6.274], [12.942, 2.73, 9.266], [11.961, 1.089, 12.464], [4.753, 5.622, 6.034], [12.298, 11.503, 5.065], [2.658, 3.896, 9.768], [1.893, 13.4, 4.894], [2.322, 7.032, 1.244], [0.649, 10.75, 13.257], [8.568, 7.614, 8.811], [5.038, 0.585, 6.699], [9.634, 8.754, 5.374], [0.358, 0.207, 2.094], [12.773, 4.152, 1.31], [7.846, 9.55, 1.564], [8.29, 0.426, 11.972], [10.586, 13.198, 8.971], [0.022, 6.249, 8.776], [5.376, 11.216, 5.101], [7.151, 0.06, 1.839], [2.417, 2.766, 2.498], [4.649, 11.088, 2.88], [6.992, 6.148, 5.743], [11.992, 1.608, 5.89], [1.563, 4.132, 6.214], [2.009, 12.291, 10.332], [7.7, 11.351, 4.952], [11.196, 5.51, 11.454], [4.084, 1.197, 1.768], [1.221, 10.002, 2.918], [12.973, 7.284, 4.907], [4.533, 1.222, 10.524], [2.786, 13.445, 7.081], [8.892, 13.456, 5.019], [7.326, 4.163, 11.313]], "Si": [[1.08, 11.235, 4.873], [1.922, 5.312, 8.101], [10.74, 7.239, 12.901], [9.189, 0.132, 2.764], [11.745, 0.462, 1.18]]}}, "notes_on_the_results": {"why_null": "Values of r2scan_gap_ev and hse06_gap_ev that aren't known to be sound are left out."}, "run_times": ["the first learned potential's quench at 0.5 K/ps in LAMMPS, 4 melts to a run, 4 runs (400 atoms): 6,261 to 7,313 s each on 4 vCPUs (AMD EPYC).", "the second learned potential's quench at 0.5 K/ps in LAMMPS, 16 melts to a run: 4,612 s on 16 vCPUs (Intel Xeon).", "the second learned potential's quench of small cells in LAMMPS, 6 cells to a run: 125 s on 8 vCPUs (AMD EPYC).", "r²SCAN-D3 relaxation of the atoms in the DFT code, 6 cells to a run: 480 s on 16 vCPUs (Intel Xeon).", "HSE06 single point, 6 cells to a run: 160 s on 16 vCPUs (Intel Xeon).", "r²SCAN-D3 single point, 6 cells to a run: 150 s on 16 vCPUs (Intel Xeon)."]}